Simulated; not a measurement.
{"reaction": "MoCl4 + Cl2 → MoCl6", "what": "Oxidative addition in the gas: the metal inserts into the Cl–Cl bond of Cl2.", "about": "One reaction of two uncharged molecules in the gas. The first is a precursor for atomic layer or chemical vapour deposition, a fragment of one or the product of its earlier exchanges, and the other a co-reactant, etchant, by-product or radical that it may meet. Such reactions run where doses overlap, and are only analogues of those on a surface. The reaction was listed by rule, so the same pair may react faster in another way, and its molecules may never have been made. Each is taken as a monomer, though some, such as BH3 and many of Al's, dimerise. Formulas show which atoms are joined, and no multiple bonds.", "method": {"program": "PySCF 2.15.1, in Gaussian basis sets with density fitting. Elements beyond Kr have scalar-relativistic core potentials, and lighter ones no relativity.", "search": "The learned potential OrbMol-v2 searched each molecule's shapes, conformers and spins. It sought the path from random guesses with the bonds half made, and by drawing the free molecules together, and followed each saddle down on both sides. Isomers of one complex are taken to interconvert freely.", "structures": "The lowest few forms of each molecule and the lowest path's saddles were relaxed in ωB97X-D3(BJ), in def2-TZVP with def2-SVP on C and H. So were that path's intermediates, and the reactants' complex and the deepest one where the potential binds them by over 34 kJ/mol, in one whole spin. That functional also gave the harmonic vibrations (by finite differences), the dipoles, the Mayer bond orders and the Hirshfeld charges, whose free atoms are spherical, spin-restricted Hartree–Fock ones.", "energies": "Single points on those structures in def2-TZVPD, with no counterpoise correction. ωB97M-V is the main method, and each molecule has the spin that is lowest in it. Open shells are unrestricted, and so is a singlet saddle, pair's complex or molecule with a partly filled d shell, where ωB97X-D3(BJ) finds that lower. Those states were tested for stability only in that functional, from which the others start. The d⁰ molecules of Cr, Ru and Os were tested too, unless a doubt says otherwise, but are taken as open shells only where all four functionals prefer that by 8 kJ/mol or more, since exact exchange favours it. Other singlet molecules are restricted and untested. r²SCAN has no exact exchange, and usually puts barriers too low. Spin–orbit coupling is left out, but for the levels of free O, OH and halogen atoms, which are from separate first-order PBE0 runs in our DFT code.", "CCSD(T)": "On restricted Hartree–Fock orbitals with a frozen core, in def2-TZVPP, plus MP2's change on going to def2-QZVPP. It isn't extrapolated to a complete basis. Transition metals' outer s and p shells, and the d shells of Ga to Br and In to I, are correlated in these valence bases with no counterpoise correction, which overbinds their saddles and complexes (by up to 26 kJ/mol, or 39%, in a few tests in MP2).", "thermal_terms": "Ideal gases at 1 bar, of rigid rotors with unscaled harmonic vibrations, each in one conformer. The entropy of modes under about 100 cm⁻¹ is damped by Grimme's formula. All the methods share these terms.", "rates": "Transition-state theory from the free reactants over each saddle, with Eckart's tunnelling. That is in series with their meeting, as hard spheres 5 Å across, and with the products' parting, by detailed balance with such a meeting (or for a single product, with its falling apart at kT/h). They're forward rates, in the limit of high pressure, with any complex in a steady state. An error of 10 kJ/mol changes one eightfold at 300 °C. The shared entropies' error can be tenfold too, and isn't in the spread."}, "known_errors": ["Against measurements on small molecules, ωB97M-V missed three of our five marks. Its reaction enthalpies are off by 7 kJ/mol on average (8%) in 27 cases with no transition metal, which passed, and by 20 (24%) in 14 with one, which missed. Its 16 rates of abstraction are off threefold on average, which passed. Its 12 other rates are off twentyfold, and their changes between like cases by 106%, which missed. The worst are its only two of transition metals: Ti(NMe2)4 with NH3 is ten million times too slow, for no known reason, and Fe(CO)4 with H2, which changes spin, 20,000 times too fast. Its 20 activation energies are off by 7 kJ/mol (42%), which missed. In that order CCSD(T), which lacks that Ti case, is off by 6%, 16%, elevenfold, eightfold and 21%. Four more cases have no calculated rate. Nearly all the rates are of silanes and germanes, and none is of Mo, W, Ru, Rh or Ir, nor of an exchange between centres, a silylation, an addition to an oxo or a transfer of O.", "In 47 random cases with a rate, most of them small, a separate search from other random starts gave one over ten times higher in 1 (2%), by 300,000 times, and over ten times lower in 2.", "DFT refines only the potential's lowest saddle for a stage, unless that fails. "], "molecules": {"MoCl4": {"spin": "triplet", "other_spins_over_it_kJ_mol": {"singlet, as one determinant that mixes spins (⟨S²⟩ is 1.00 in ωB97M-V), so the pure spin's gap can be twice this": {"ωB97M-V": 33.9, "PW6B95-D3(BJ)": 32.3, "PBE0-D3(BJ)": 35.2, "r²SCAN-D4": 42.2}}, "charges_e": ["Mo +0.61"], "dipole_D": 0.01, "symmetry_number": 12}, "Cl2": {"spin": "singlet", "reacting_bonds": ["Cl–Cl 1.98 Å, order 1.10"], "charges_e": ["Cl -0.00"], "dipole_D": 0.0, "symmetry_number": 2}, "MoCl6": {"spin": "singlet", "reacting_bonds": ["Mo–Cl 2.26 Å, order 1.18"], "charges_e": ["Mo +0.73"], "dipole_D": 0.02, "symmetry_number": 24}}, "the_parted_bond_in_the_product": "Cl–Cl 3.20 Å, order 0.00", "reaction_enthalpy_at_298_K_kJ_mol": {"ωB97M-V": -0.4, "PW6B95-D3(BJ)": -60.2, "PBE0-D3(BJ)": -60.5, "r²SCAN-D4": -128.3, "CCSD(T)": -55.4, "range": "127.9 kJ/mol, 210% of their mean size", "signs": "too near zero to tell"}, "of_which_zero_point_kJ_mol": 4.2, "reaction_entropy_at_298_K_J_mol_K": -180.0, "ωB97M-V_reaction_free_energy_at_1_bar_kJ_mol": {"100 °C": 66.9, "200 °C": 84.9, "300 °C": 102.7, "400 °C": 120.3}, "paths": [{"whole_spin": "singlet", "tries": 192, "path": "The lowest found, which DFT didn't confirm whole, so it has no rate. A lower one may exist.", "stages": [{"no_saddle_in_DFT": "The potential has one between the reactants' complex and the product. DFT converged one from it, but its descents didn't reach those minima.", "electronic_energy_of_the_potentials_saddle_over_the_free_reactants_kJ_mol": {"ωB97M-V": 90.6, "PW6B95-D3(BJ)": 53.5, "PBE0-D3(BJ)": 53.8, "r²SCAN-D4": 14.4, "range": "76.2 kJ/mol, 144% of their mean size", "signs": "agree"}}]}, {"whole_spin": "triplet", "tries": 216, "path": "The lowest found. A lower one may exist.", "stages": [{"saddle_between": "the reactants' complex and the product, by descents in DFT", "imaginary_mode_cm-1": "770i", "enthalpy_over_the_free_reactants_at_298_K_kJ_mol": {"ωB97M-V": 95.8, "PW6B95-D3(BJ)": 63.9, "PBE0-D3(BJ)": 63.3, "r²SCAN-D4": 29.7, "CCSD(T)": 87.7, "range": "66.1 kJ/mol, 97% of their mean size", "signs": "agree"}, "of_which_zero_point_kJ_mol": 2.5, "entropy_at_298_K_J_mol_K": -149.8, "parting": ["Cl–Cl 2.15 Å, order 0.77"], "forming": ["Mo–Cl 2.65 Å, order 0.49", "Mo–Cl 2.61 Å, order 0.48"], "charge_on_the_first_reactants_atoms_e": -0.11, "spin_on_them": 1.58, "structure_Å": "Mo 0.00 0.00 0.00; Cl 1.88 0.33 1.10; Cl 0.04 -2.09 -0.86; Cl -1.20 1.91 0.08; Cl -1.11 -0.77 1.81; Cl -0.49 0.45 -2.56; Cl 1.51 0.92 -1.92"}], "lowest_complexes_found": [{"what": "the reactants' complex", "enthalpy_over_the_free_reactants_at_298_K_kJ_mol": {"ωB97M-V": -13.7, "PW6B95-D3(BJ)": -13.4, "PBE0-D3(BJ)": -14.0, "r²SCAN-D4": -15.6, "range": "2.2 kJ/mol, 16% of their mean size", "signs": "agree"}, "entropy_at_298_K_J_mol_K": -127.4, "parting": ["Cl–Cl 1.98 Å, order 1.09"], "forming": ["Mo–Cl 2.72 Å, order 0.30", "Mo–Cl 3.82 Å, order 0.02"], "charge_on_the_first_reactants_atoms_e": -0.17, "spin_on_them": 1.99}]}], "rates": {"whole_spin": "triplet", "caution": "The singlet path has no rate, and may lie lower, so the real rate may be far higher than the one given.", "°C": [100, 200, 300, 400], "log10_rate_constant_cm3_per_molecule_and_s": {"ωB97M-V": [-27.4, -24.5, -22.5, -21.0], "PW6B95-D3(BJ)": [-23.0, -20.9, -19.6, -18.6], "PBE0-D3(BJ)": [-22.9, -20.9, -19.5, -18.5], "r²SCAN-D4": [-18.2, -17.2, -16.4, -15.9], "CCSD(T)": [-26.3, -23.6, -21.7, -20.4], "range": [9.2, 7.3, 6.1, 5.1]}, "ωB97M-V_log10_chance_per_collision": [-17.9, -15.0, -13.0, -11.6], "ωB97M-V_limited_at_300_°C_by": "a saddle", "ωB97M-V_tunnelling_factor_at_the_highest_saddle": [1.5, 1.3, 1.2, 1.1]}, "doubts": ["A single product has to lose its energy in collisions, so at a reactor's low pressure the rate can be far lower, or the product may fall apart in another way.", "The singlet path has no rate, and may lie lower, so the real rate may be far higher than the one given.", "Some of these results are doubtful; see the notes after them."], "notes_on_the_results": {"doubts": ["The rate is the triplet path's, which the products in their lowest spins can reach only by a change of spin. That crossing wasn't calculated, and can make it far slower, unless they can first form in that spin at little cost."]}, "run_times": ["search over shapes, conformers and spins, with the learned potential OrbMol-v2, 3 runs (2 to 7 atoms): 12 to 26 s each on 4 vCPUs (AMD EPYC).", "ωB97X-D3(BJ) relaxations and vibrations, and single points in four functionals, in PySCF (5 atoms): 1,090 s on 16 vCPUs (AMD EPYC).", "ωB97X-D3(BJ) relaxations and vibrations, and single points in four functionals, in PySCF (2 atoms): 15 s on 4 vCPUs (Intel Xeon).", "ωB97X-D3(BJ) relaxations and vibrations, and single points in four functionals, in PySCF (7 atoms): 566 s on 8 vCPUs (AMD EPYC).", "search for a reaction's path, with the learned potential OrbMol-v2, 4 runs (7 atoms): 138 to 233 s each on 16 vCPUs (AMD EPYC).", "ωB97X-D3(BJ) saddle search and vibrations, and single points in four functionals, in PySCF, 2 runs (7 atoms): 3,322 to 11,389 s each on 8 vCPUs (AMD EPYC).", "ωB97X-D3(BJ) relaxation of a complex, its vibrations, and single points in four functionals, in PySCF (7 atoms): 2,026 s on 8 vCPUs (AMD EPYC).", "CCSD(T) in a triple-zeta basis, and MP2 in that and a quadruple-zeta one, in PySCF (7 atoms): 10,018 s on 32 vCPUs (Intel Xeon).", "CCSD(T) in a triple-zeta basis, and MP2 in that and a quadruple-zeta one, in PySCF, 2 runs (5 to 7 atoms): 1,144 to 1,790 s each on 16 vCPUs (AMD EPYC, Intel Xeon).", "CCSD(T) in a triple-zeta basis, and MP2 in that and a quadruple-zeta one, in PySCF (2 atoms): 20 s on 4 vCPUs (AMD EPYC)."]}